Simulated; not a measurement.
{"series": "A film of a polar (Pca2₁) fluorite-type crystal (001), 8 cation planes thick, at the polar bulk's lattice, between RuAl(110) electrodes, polarised upwards, with one O moved from the film's outermost layer into the electrode at the bottom face", "what_changes": "the film", "about": "These values are gathered from the members' own records, and the series may have further members that aren't given here. A pair of members is compared in the methods that have both. The methods disagree on it if two put it in opposite orders, each by more than any stated margin, and it's otherwise too close to tell if one is within that margin. Signs are counted likewise. A percentage is null where the mean size is within the margin. Agreement between methods doesn't show that they're right.", "quantities": [{"quantity": "the energy to make the defect, in eV", "methods_and_checks": ["Each is a shorted, periodic stack at 0 K, relaxed in r²SCAN+rVV10 in VASP from one domain, with interfaces that the learned potential PET-MAD proposed. The other methods are single points on that structure. The electrodes are strained onto the film, by amounts and in cells that can differ between members. An alloy is one ordered arrangement. A stack with an electrode of pure Fe, Co or Ni has collinear spin, and any other has no spin, even if it's magnetic. A defect can trade electrons with the electrodes, and a charged one is then a sheet of charge, which can cost more than a dilute one would. Against measurements of which electrode takes more oxygen from Hf₀.₅Zr₀.₅O₂, three of four pairs are in the right order, which just misses our mark. TiN rightly comes before RuO₂, Mo and Pt, but W wrongly comes after Pt, by 0.3 eV (9%). Faces of nearly the same energy can have very different barriers, and the search can miss a lower one. Between HfO₂, Hf₀.₅Zr₀.₅O₂ and ZrO₂ on one electrode, beyond the usual shift between those films, 30% of the barriers differed by over 0.25 eV (14% of their mean), and the worst by 2.5 eV, which can reverse the change on switching. So such a difference may come from the face that was found, and not from the film or electrode."], "members": [{"member": "HfO₂", "note": "There is one in 79 Å², and the emptied site is -1.4 Å above the bottom cation plane and the atom is -3.7 Å above the bottom cation plane. Its cell has 79 Å², with an electrode strained by up to 3%.", "r²SCAN+rVV10": 2.23, "PBEsol": 2.24, "LDA": 2.12, "RPBE": 2.42}, {"member": "Hf₀.₅Zr₀.₅O₂", "note": "There is one in 79 Å², and the emptied site is -1.2 Å above the bottom cation plane and the atom is -3.6 Å above the bottom cation plane. Its cell has 79 Å², with an electrode strained by up to 3%.", "r²SCAN+rVV10": 2.26, "PBEsol": 2.37, "LDA": 2.25, "RPBE": 2.5}, {"member": "ZrO₂", "note": "There is one in 80 Å², and the emptied site is -1.2 Å above the bottom cation plane and the atom is -3.6 Å above the bottom cation plane. Its cell has 80 Å², with an electrode strained by up to 4%.", "r²SCAN+rVV10": 2.23, "PBEsol": 2.35, "LDA": 2.23, "RPBE": 2.49}], "agreement": {"margin": 0.05, "all methods": {"on_each_member's_sign": {"agree": 3, "disagree": 0}, "on_each_pair's_order": {"agree": 0, "disagree": 0, "too_close_to_tell": 3}}, "PBEsol against r²SCAN+rVV10": {"on_each_member's_sign": {"agree": 3, "disagree": 0}, "on_each_pair's_order": {"agree": 0, "disagree": 0, "too_close_to_tell": 3}, "mean_difference": 0.08, "mean_absolute_difference_as_percent_of_the_mean_size": 3.6, "mean_absolute_difference_in_changes_between_members_as_percent_of_their_mean_size": null}, "LDA against r²SCAN+rVV10": {"on_each_member's_sign": {"agree": 3, "disagree": 0}, "on_each_pair's_order": {"agree": 0, "disagree": 0, "too_close_to_tell": 3}, "mean_difference": -0.04, "mean_absolute_difference_as_percent_of_the_mean_size": 1.8, "mean_absolute_difference_in_changes_between_members_as_percent_of_their_mean_size": null}, "RPBE against r²SCAN+rVV10": {"on_each_member's_sign": {"agree": 3, "disagree": 0}, "on_each_pair's_order": {"agree": 0, "disagree": 0, "too_close_to_tell": 3}, "mean_difference": 0.23, "mean_absolute_difference_as_percent_of_the_mean_size": 10.3, "mean_absolute_difference_in_changes_between_members_as_percent_of_their_mean_size": null}}}]}